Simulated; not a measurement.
{"material": "I4/mmm Na₃PaF₈(001) on Pnma MoO₃(100)", "family": "junctions of semiconductors and insulators", "design": {"substrate": "MoO3", "film": "Na3PaF8", "fit": 1}, "method": "One abrupt interface between two stoichiometric slabs in vacuum, at 0 K, with the film strained to the substrate. Indices are on the axes of each space group's standard setting. Each crystal was relaxed beforehand in r²SCAN+rVV10 in VASP. The learned potential PET-MAD ranked its faces and endings, and with D3 chose the arrangement, and but for magnetic metals and some other magnets set the film's thinning and inner displacements and each slab's far face, which DFT holds as they are. r²SCAN+rVV10 in our DFT code (PAW, 480 eV, dipole correction) relaxed up to 6 Å on each side of the interface, and the same atoms of each slab alone, for up to three pairs of endings. The values are those of the pair with the highest work of separation less the cost of its two cuts, which is the potential's less what the bare slabs gain in DFT. Band edges are those of the unstrained bulk crystals in HSE06, plus any spin–orbit shift from r²SCAN in VASP, lined up by the atoms' potentials in each slab's middle, and followed to the interface along any field there.", "check_against_measurements": {"summary": "The valence offsets were compared with published measurements on 103 pairs, whatever face was measured, and the conduction offsets on 40, many of them derived from measured gaps. They were 0.91 and 0.93 eV off (root mean square). Half of the valence offsets were within 0.38 eV, but 19 missed by over 1 eV, and the worst by 3.9 eV. Sorted afterwards, those with a face that is said to be made neutral by a partly filled plane, or with a warning of a field, did no better than predicting no change, and those with a gap of over 6 eV were about 1.2 eV off. The work and the dipole are unchecked. About a fifth of the library was added after this comparison: most of its magnets, ordered alloys and semimetals, every crystal of over 24 atoms, and those with Pr, Nd or a noble gas.", "properties": {"valence offset": {"bar": "missed, with a mean error in a change of 0.92 eV, against a bar of 0.35 and 1.76 for predicting no change", "least_change_taken_as_resolved": "0.95 eV"}, "conduction offset": {"bar": "missed, with a mean error in a change of 0.70 eV, against a bar of 0.35 and 1.42 for predicting no change", "least_change_taken_as_resolved": "0.95 eV"}}}, "warnings": ["Nothing tests how far the two crystals would react in time, or whether this interface could be grown. Other faces, endings or oxygen contents can give very different values."], "caution": "Some of these results are doubtful; see the notes after them.", "substrate": {"formula": "MoO3", "space_group": "Pnma", "lattice_lengths_A": [13.616, 3.687, 3.901], "face": "(100)", "cells_in_the_ending": 1, "outer_planes_before_relaxing": "O, MoO at 1.8 Å, O at 2.2 Å", "on_the_relaxed_bare_face": "each element's outermost atom lies at a depth of 0.0 Å for O and 1.7 Å for Mo", "hse06_gap_eV": 3.2, "r2scan_rvv10_gap_without_spin_orbit_coupling_eV": 2.25, "spin_orbit_coupling_included": true, "bare_ionisation_energy_eV": 9.53, "bare_electron_affinity_eV": 6.33}, "film": {"formula": "Na3PaF8", "space_group": "I4/mmm", "lattice_lengths_A": [5.366, 5.366, 10.707], "face": "(001)", "cells_in_the_ending": 1, "outer_planes_before_relaxing": "Na, F₄ at 1.4 Å, NaPa at 2.7 Å (the cut goes through a plane of Na₂, and leaves it partly filled, with Na)", "on_the_relaxed_bare_face": "each element's outermost atom lies at a depth of 0.0 Å for Na, 0.9 Å for F and 2.3 Å for Pa", "note": "The lattice lengths are the unstrained crystal's, and the bare levels the strained film's.", "hse06_gap_eV": 6.31, "r2scan_rvv10_gap_without_spin_orbit_coupling_eV": 4.95, "spin_orbit_coupling_included": true, "bare_ionisation_energy_eV": 7.31, "bare_electron_affinity_eV": 1.0}, "fit": "1 cell of Na₃PaF₈(001) on 2 of MoO₃(100), with [010] along [011], in 28.8 Å² and 96 atoms; the film is strained by +2.8% and −2.8% in the plane and +0.5% along its normal", "values": {"valence_offset_eV": 1.87, "conduction_offset_eV": 4.98, "work_of_separation_J_per_m2": 0.16, "shortest_distance_across_A": 2.63, "interface_dipole_eV": -0.35, "alignment": "staggered (type II), with the lower conduction edge in MoO₃ and the higher valence edge in Na₃PaF₈"}, "standard_errors": {"valence_offset_eV": 0.2, "conduction_offset_eV": 0.2, "interface_dipole_eV": 0.2}, "definitions": {"valence_offset_eV": "The film's valence edge less the substrate's.", "conduction_offset_eV": "The film's conduction edge less the substrate's.", "work_of_separation_J_per_m2": "The energy to part the interface into two relaxed slabs, with the film still strained.", "shortest_distance_across_A": "The shortest distance between an atom of the substrate and one of the film.", "interface_dipole_eV": "How far joining raises the film's levels against the substrate's, from where a common vacuum level puts them.", "standard_errors": "Rough allowances for tied endings, a field in a slab, charge in r²SCAN's bands or a semimetal's gap on the k-mesh. They aren't statistical, and leave out the method's own error."}, "search": ["the learned potential PET-MAD, with D3's dispersion, relaxed 32 placings, and has a work of separation of 0.48 J/m² for this one", "MoO₃ ends, before relaxing and in one cell of its face, in O, MoO at 1.8 Å, O at 2.2 Å", "Na₃PaF₈ ends, before relaxing and in one cell of its face, in Na, F₄ at 1.4 Å, NaPa at 2.7 Å (the cut goes through a plane of Na₂, and leaves it partly filled, with Na)"], "other_endings": [], "bonding": "shortest distance across 2.63 Å (Na–O, the film's atom first); contacts within 1.17 times their covalent radii and 0.7 Å of both atoms' shortest: Na–O 3.5 per nm² at 2.63 Å", "structure": {"cell_A": [[3.687, 3.901, 0.0], [-3.687, 3.901, 0.0], [0.0, 0.0, 56.0]], "symbols": "O Mo O O O O Mo O O Mo O O O O Mo O O Mo O O O O Mo O O Mo O O O O Mo O O Mo O O O O Mo O O Mo O O O O Mo O Na F F F F Na Pa F F F F Na Na F F F F Na Pa F F F F Na Na F F F F Na Pa F F F F Na Na F F F F Na Pa F F F F Na", "substrate_atoms": 48, "positions_from_the_learned_potential_A": [[-2.77, 4.01, 6.57], [-2.77, 4.18, 8.23], [0.92, 2.02, 8.45], [-0.93, 3.89, 8.77], [0.92, 3.9, 10.61], [-0.93, 5.78, 10.91], [2.76, 3.61, 11.14], [2.77, 3.77, 12.8], [0.92, 1.82, 13.4], [0.92, 1.65, 15.06], [0.92, 3.82, 15.28], [-0.92, 5.85, 15.59], [0.92, 1.95, 17.41], [-0.92, 3.98, 17.72], [-0.92, 6.15, 17.94], [-0.92, 5.99, 19.61], [-2.77, 4.04, 20.2], [-2.77, 4.17, 21.86], [0.88, 2.0, 22.13], [-0.92, 3.92, 22.4], [0.92, 3.87, 24.36], [-0.92, 5.76, 24.82], [2.76, 3.6, 24.91], [2.76, 3.93, 26.56], [0.92, 4.01, 6.57], [0.92, 4.18, 8.23], [0.92, 5.92, 8.45], [2.76, 3.89, 8.77], [-2.77, 3.9, 10.61], [-0.93, 1.88, 10.91], [-0.92, 3.61, 11.14], [-0.92, 3.77, 12.8], [0.92, 5.72, 13.4], [0.92, 5.55, 15.06], [-2.77, 3.82, 15.28], [-0.92, 1.95, 15.59], [0.92, 5.85, 17.41], [2.77, 3.98, 17.72], [-0.92, 2.25, 17.94], [-0.92, 2.08, 19.61], [0.92, 4.04, 20.2], [0.92, 4.17, 21.86], [0.96, 5.9, 22.13], [2.76, 3.83, 22.41], [-2.77, 3.88, 24.37], [-0.93, 1.86, 24.54], [-0.92, 3.57, 24.89], [-0.92, 3.58, 26.57], [-1.44, 5.68, 49.43], [2.27, 3.67, 48.42], [0.46, 5.83, 48.42], [-1.47, 3.79, 48.42], [0.35, 1.63, 48.42], [0.4, 3.72, 47.1], [-3.29, 3.73, 47.13], [-1.49, 3.63, 45.83], [0.5, 1.65, 45.86], [2.29, 3.83, 45.83], [0.3, 5.81, 45.85], [-1.44, 1.78, 44.44], [-1.44, 5.67, 44.37], [-1.39, 3.9, 42.95], [0.24, 1.91, 42.93], [2.19, 3.56, 42.95], [0.57, 5.54, 42.93], [-3.29, 3.73, 41.68], [0.4, 3.73, 41.68], [2.19, 3.55, 40.4], [0.57, 5.55, 40.42], [-1.39, 3.91, 40.4], [0.23, 1.91, 40.42], [-1.44, 5.68, 39.02], [-1.44, 1.77, 38.95], [2.3, 3.9, 37.57], [0.24, 5.81, 37.55], [-1.5, 3.56, 37.57], [0.57, 1.64, 37.55], [0.4, 3.73, 36.3], [-3.29, 3.73, 36.3], [-1.5, 3.55, 35.02], [0.57, 1.64, 35.04], [2.3, 3.91, 35.02], [0.23, 5.81, 35.04], [-1.46, 1.77, 33.51], [-1.44, 5.66, 33.47], [-1.35, 3.74, 32.22], [0.37, 1.84, 32.08], [2.13, 3.7, 32.23], [0.42, 5.59, 32.03], [-3.28, 3.72, 30.92], [0.4, 3.7, 30.8], [2.27, 3.82, 29.66], [0.29, 5.39, 29.44], [-1.46, 3.51, 29.66], [0.53, 1.94, 29.52], [-1.4, 1.71, 28.4]], "relaxed_positions_A": [[-2.77, 4.01, 6.57], [-2.77, 4.18, 8.23], [0.92, 2.02, 8.45], [-0.93, 3.89, 8.77], [0.92, 3.9, 10.61], [-0.93, 5.78, 10.91], [2.76, 3.61, 11.14], [2.77, 3.77, 12.8], [0.92, 1.82, 13.4], [0.92, 1.65, 15.06], [0.92, 3.82, 15.28], [-0.92, 5.85, 15.59], [0.92, 1.95, 17.41], [-0.92, 3.98, 17.72], [-0.92, 6.15, 17.94], [-0.92, 5.99, 19.61], [-2.77, 4.04, 20.2], [-2.77, 4.2, 21.87], [0.88, 2.03, 22.09], [-0.93, 3.94, 22.39], [0.91, 3.9, 24.23], [-0.92, 5.78, 24.66], [2.75, 3.62, 24.77], [2.74, 3.93, 26.41], [0.92, 4.01, 6.57], [0.92, 4.18, 8.23], [0.92, 5.92, 8.45], [2.76, 3.89, 8.77], [-2.77, 3.9, 10.61], [-0.93, 1.88, 10.91], [-0.92, 3.61, 11.14], [-0.92, 3.77, 12.8], [0.92, 5.72, 13.4], [0.92, 5.55, 15.06], [-2.77, 3.82, 15.28], [-0.92, 1.95, 15.59], [0.92, 5.85, 17.41], [2.77, 3.98, 17.72], [-0.92, 2.25, 17.94], [-0.92, 2.08, 19.61], [0.92, 4.04, 20.2], [0.92, 4.2, 21.87], [0.94, 5.93, 22.09], [2.76, 3.86, 22.41], [-2.77, 3.91, 24.24], [-0.94, 1.88, 24.44], [-0.93, 3.59, 24.77], [-0.94, 3.62, 26.44], [-1.43, 5.68, 49.27], [2.28, 3.67, 48.27], [0.47, 5.83, 48.26], [-1.46, 3.79, 48.27], [0.36, 1.63, 48.27], [0.41, 3.72, 46.94], [-3.28, 3.73, 46.98], [-1.48, 3.63, 45.67], [0.51, 1.65, 45.7], [2.3, 3.83, 45.68], [0.31, 5.81, 45.7], [-1.43, 1.78, 44.29], [-1.43, 5.67, 44.22], [-1.38, 3.9, 42.8], [0.25, 1.91, 42.78], [2.2, 3.56, 42.8], [0.59, 5.54, 42.78], [-3.28, 3.73, 41.52], [0.41, 3.73, 41.52], [2.2, 3.55, 40.25], [0.59, 5.55, 40.27], [-1.38, 3.91, 40.25], [0.24, 1.91, 40.27], [-1.43, 5.68, 38.86], [-1.43, 1.77, 38.8], [2.31, 3.9, 37.42], [0.25, 5.81, 37.4], [-1.49, 3.56, 37.42], [0.59, 1.64, 37.4], [0.41, 3.73, 36.14], [-3.28, 3.73, 36.14], [-1.49, 3.55, 34.87], [0.59, 1.64, 34.89], [2.31, 3.91, 34.87], [0.24, 5.81, 34.89], [-1.44, 1.78, 33.43], [-1.43, 5.67, 33.39], [-1.29, 3.78, 32.1], [0.36, 1.85, 31.94], [2.13, 3.68, 32.12], [0.47, 5.6, 31.84], [-3.25, 3.75, 30.86], [0.42, 3.7, 30.71], [2.32, 3.8, 29.59], [0.32, 5.3, 29.23], [-1.46, 3.49, 29.58], [0.56, 1.97, 29.36], [-1.37, 1.69, 28.4]], "largest_force_eV_per_A": 0.035}, "notes_on_the_results": {"warnings": ["Na₃PaF₈'s bare levels, and so the dipole, are those of its partly filled plane, and may be far from a real surface's. So may the line-up, where the crystals hardly bond.", "In r²SCAN's narrower gaps the two crystals' bands overlap, so charge that passes between them may make the offsets too small.", "In the joined cell, through much of the slab of Na₃PaF₈, some distances between neighbours have changed by about 0.3 Å beyond any strain, so it may no longer have the structure that is named."]}, "run_times": ["structure search with the learned potential PET-MAD and D3 (96 atoms): 286 s on 16 vCPUs (AMD EPYC).", "r²SCAN+rVV10 potentials and edges of a bulk crystal in our DFT code (16 atoms): 6 s on 16 vCPUs (AMD EPYC).", "HSE06 band edges of a bulk crystal in our DFT code (16 atoms): 13 s on 16 vCPUs (Intel Xeon).", "r²SCAN+rVV10 potentials and edges of a bulk crystal in our DFT code (12 atoms): 8 s on 16 vCPUs (Intel Xeon).", "HSE06 band edges of a bulk crystal in our DFT code (12 atoms): 41 s on 16 vCPUs (AMD EPYC).", "r²SCAN+rVV10 relaxation of a slab in our DFT code, 2 runs (48 to 96 atoms): 196 to 3,936 s each on 16 vCPUs (Intel Xeon).", "r²SCAN+rVV10 single point of a slab in our DFT code, 2 runs (48 to 96 atoms): 30 to 216 s each on 16 vCPUs (AMD EPYC).", "r²SCAN+rVV10 relaxation of a slab in our DFT code (48 atoms): 134 s on 16 vCPUs (Intel Xeon).", "r²SCAN+rVV10 single point of a slab in our DFT code (48 atoms): 45 s on 16 vCPUs (Intel Xeon)."]}